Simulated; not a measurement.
{"material": "Fm-3m K₂Te(111) on Fm-3m PbS(100)", "family": "junctions of semiconductors and insulators", "design": {"substrate": "PbS", "film": "K2Te", "fit": 1}, "method": "One abrupt interface between two stoichiometric slabs in vacuum, at 0 K, with the film strained to the substrate. Indices are on the axes of each space group's standard setting. Each crystal was relaxed beforehand in r²SCAN+rVV10 in VASP. The learned potential PET-MAD ranked its faces and endings, and with D3 chose the arrangement, and but for magnetic metals and some other magnets set the film's thinning and inner displacements and each slab's far face, which DFT holds as they are. r²SCAN+rVV10 in our DFT code (PAW, 480 eV, dipole correction) relaxed up to 6 Å on each side of the interface, and the same atoms of each slab alone, for up to three pairs of endings. The values are those of the pair with the highest work of separation less the cost of its two cuts, which is the potential's less what the bare slabs gain in DFT. Band edges are those of the unstrained bulk crystals in HSE06, plus any spin–orbit shift, lined up by the atoms' potentials in each slab's middle, and followed to the interface along any field there. The spin–orbit shifts of PbS are HSE06's own, on that build. They're how far the whole zone's edges move, against the mean potential, when the coupling is turned on. The spin–orbit shifts of K₂Te are from r²SCAN in VASP.", "check_against_measurements": {"summary": "The valence offsets were compared with published measurements on 103 pairs, whatever face was measured, and the conduction offsets on 40, many of them derived from measured gaps. They were 0.91 and 0.93 eV off (root mean square). Half of the valence offsets were within 0.38 eV, but 19 missed by over 1 eV, and the worst by 3.9 eV. Sorted afterwards, those with a face that is said to be made neutral by a partly filled plane, or with a warning of a field, did no better than predicting no change, and those with a gap of over 6 eV were about 1.2 eV off. The work and the dipole are unchecked. About a fifth of the library was added after this comparison: most of its magnets, ordered alloys and semimetals, every crystal of over 24 atoms, and those with Pr, Nd or a noble gas.", "properties": {"valence offset": {"bar": "missed, with a mean error in a change of 0.92 eV, against a bar of 0.35 and 1.76 for predicting no change", "least_change_taken_as_resolved": "0.95 eV"}, "conduction offset": {"bar": "missed, with a mean error in a change of 0.70 eV, against a bar of 0.35 and 1.42 for predicting no change", "least_change_taken_as_resolved": "0.95 eV"}}}, "known_limit": "Our DFT code often warns that a k-mesh, which is shifted off Γ, lacks the crystal's symmetry. For 107 bulk crystals with that warning, the HSE06 gaps were within 0.1 eV of VASP's. Its effect on the slabs is untested.", "warnings": ["Nothing tests how far the two crystals would react in time, or whether this interface could be grown. Other faces, endings or oxygen contents can give very different values."], "caution": "Some of these results are doubtful; see the notes after them.", "substrate": {"formula": "PbS", "space_group": "Fm-3m", "lattice_lengths_A": [5.944, 5.944, 5.944], "face": "(100)", "cells_in_the_ending": 1, "outer_planes_before_relaxing": "PbS, PbS at 3.0 Å", "on_the_relaxed_bare_face": "each element's outermost atom lies at a depth of 0.0 Å for Pb and 0.0 Å for S", "hse06_gap_eV": 0.3, "r2scan_rvv10_gap_without_spin_orbit_coupling_eV": 0.59, "spin_orbit_coupling_included": true, "bare_ionisation_energy_eV": 4.4, "bare_electron_affinity_eV": 4.1}, "film": {"formula": "K2Te", "space_group": "Fm-3m", "lattice_lengths_A": [8.131, 8.131, 8.131], "face": "(111)", "cells_in_the_ending": 1, "outer_planes_before_relaxing": "K, Te at 1.2 Å, K at 2.3 Å", "on_the_relaxed_bare_face": "each element's outermost atom lies at a depth of 0.0 Å for K and 1.0 Å for Te", "note": "The lattice lengths are the unstrained crystal's, and the bare levels the strained film's.", "hse06_gap_eV": 2.78, "r2scan_rvv10_gap_without_spin_orbit_coupling_eV": 2.53, "spin_orbit_coupling_included": true, "bare_ionisation_energy_eV": 3.95, "bare_electron_affinity_eV": 1.17}, "fit": "3 cells of K₂Te(111) on 5 of PbS(100), with [10-1] along [001], in 88.3 Å² and 116 atoms; the film is strained by +3.4% and −0.5% in the plane and −1.0% along its normal", "values": {"valence_offset_eV": -0.81, "conduction_offset_eV": 1.67, "work_of_separation_J_per_m2": 0.35, "shortest_distance_across_A": 3.12, "interface_dipole_eV": -1.26, "alignment": "straddling (type I), with the lower conduction edge in PbS and the higher valence edge in PbS"}, "standard_errors": {}, "definitions": {"valence_offset_eV": "The film's valence edge less the substrate's.", "conduction_offset_eV": "The film's conduction edge less the substrate's.", "work_of_separation_J_per_m2": "The energy to part the interface into two relaxed slabs, with the film still strained.", "shortest_distance_across_A": "The shortest distance between an atom of the substrate and one of the film.", "interface_dipole_eV": "How far joining raises the film's levels against the substrate's, from where a common vacuum level puts them."}, "search": ["the learned potential PET-MAD, with D3's dispersion, relaxed 32 placings, and has a work of separation of 0.34 J/m² for this one", "PbS ends, before relaxing and in one cell of its face, in PbS, PbS at 3.0 Å", "K₂Te ends, before relaxing and in one cell of its face, in K, Te at 1.2 Å, K at 2.3 Å"], "other_endings": [], "bonding": "shortest distance across 3.12 Å (K–S, the film's atom first); contacts within 1.17 times their covalent radii and 0.7 Å of both atoms' shortest: K–S 5.7 per nm² at 3.12–3.52 Å, K–Pb 5.7 per nm² at 3.39–3.70 Å", "structure": {"cell_A": [[4.203, 4.203, 0.0], [-12.61, 8.407, 0.0], [0.0, 0.0, 53.76]], "symbols": "Pb S Pb S Pb S Pb S Pb S Pb S Pb S Pb S Pb S Pb S Pb S Pb S Pb S Pb S Pb S Pb S Pb S Pb S Pb S Pb S Pb S Pb S Pb S Pb S Pb S Pb S Pb S Pb S Pb S Pb S Pb S Pb S Pb S Pb S Pb S Pb S Pb S Pb S Pb S Pb S K Te K K Te K K Te K K Te K K Te K K Te K K Te K K Te K K Te K K Te K K Te K K Te K", "substrate_atoms": 80, "positions_from_the_learned_potential_A": [[-6.3, 10.51, 7.18], [-8.4, 8.41, 7.23], [-8.4, 8.4, 10.0], [-6.3, 10.51, 9.96], [-6.3, 10.51, 13.11], [-8.41, 8.41, 13.11], [-8.41, 8.41, 16.08], [-6.3, 10.51, 16.08], [-6.3, 10.51, 19.06], [-8.41, 8.41, 19.06], [-8.41, 8.41, 22.03], [-6.3, 10.51, 22.03], [-6.37, 10.39, 25.03], [-8.57, 8.3, 25.15], [-8.86, 8.13, 28.18], [-6.49, 10.33, 27.82], [-2.1, 6.31, 7.18], [-4.2, 4.21, 7.23], [-4.2, 4.2, 10.0], [-2.1, 6.3, 9.96], [-2.1, 6.3, 13.11], [-4.2, 4.2, 13.11], [-4.2, 4.2, 16.08], [-2.1, 6.3, 16.08], [-2.1, 6.3, 19.06], [-4.2, 4.2, 19.06], [-4.2, 4.2, 22.03], [-2.1, 6.3, 22.03], [-1.96, 6.32, 25.04], [-4.11, 4.33, 25.2], [-3.97, 4.46, 27.97], [-1.98, 6.41, 27.87], [-6.3, 6.31, 7.18], [-4.2, 8.41, 7.23], [-4.2, 8.4, 10.0], [-6.3, 6.3, 9.96], [-6.3, 6.3, 13.11], [-4.2, 8.41, 13.11], [-4.2, 8.41, 16.08], [-6.3, 6.3, 16.08], [-6.3, 6.3, 19.06], [-4.2, 8.41, 19.06], [-4.2, 8.41, 22.03], [-6.3, 6.3, 22.03], [-6.4, 6.36, 25.16], [-4.2, 8.38, 25.17], [-4.04, 8.37, 27.9], [-6.47, 6.26, 27.95], [-10.5, 10.51, 7.18], [0.01, 0.01, 7.23], [-8.4, 12.61, 10.0], [-10.5, 10.51, 9.96], [2.1, 2.1, 13.11], [0.0, 0.0, 13.11], [0.0, 0.0, 16.08], [2.1, 2.1, 16.08], [2.1, 2.1, 19.06], [0.0, 0.0, 19.06], [0.0, 0.0, 22.03], [-10.51, 10.51, 22.03], [2.02, 2.04, 25.06], [-8.49, 12.5, 25.15], [-8.51, 12.28, 27.83], [2.03, 2.08, 27.9], [-2.1, 2.1, 7.18], [0.01, 4.21, 7.23], [0.0, 4.2, 10.0], [-2.1, 2.1, 9.96], [-2.1, 2.1, 13.11], [0.0, 4.2, 13.11], [0.0, 4.2, 16.08], [-2.1, 2.1, 16.08], [-2.1, 2.1, 19.06], [0.0, 4.2, 19.06], [0.0, 4.2, 22.03], [-2.1, 2.1, 22.03], [-2.07, 2.2, 25.16], [0.08, 4.29, 25.15], [0.27, 4.46, 28.19], [-2.04, 2.25, 27.94], [-7.6, 5.31, 46.58], [-9.94, 7.65, 45.52], [-6.67, 8.6, 44.33], [-9.92, 7.63, 41.99], [-6.66, 8.58, 40.84], [-7.61, 5.32, 39.7], [-6.65, 8.56, 37.34], [-7.6, 5.31, 36.19], [-9.94, 7.66, 35.05], [-7.53, 5.32, 32.72], [-9.77, 7.76, 31.5], [-6.43, 8.6, 30.55], [-1.99, 3.9, 46.58], [-4.34, 6.25, 45.52], [-1.07, 7.2, 44.33], [-4.32, 6.23, 41.99], [-1.06, 7.18, 40.84], [-2.01, 3.92, 39.7], [-1.05, 7.16, 37.34], [-1.99, 3.91, 36.19], [-4.34, 6.26, 35.05], [-2.04, 3.79, 32.72], [-4.3, 6.17, 31.66], [-1.2, 7.16, 30.81], [-9.0, 10.91, 46.58], [1.27, 4.85, 45.52], [0.33, 1.6, 44.33], [1.29, 4.83, 41.99], [0.34, 1.57, 40.84], [-9.01, 10.93, 39.7], [0.35, 1.56, 37.34], [-9.0, 10.91, 36.19], [1.26, 4.86, 35.05], [-8.9, 10.93, 32.65], [1.16, 4.74, 31.57], [0.25, 1.63, 30.56]], "relaxed_positions_A": [[-6.3, 10.51, 7.18], [-8.4, 8.41, 7.23], [-8.4, 8.4, 10.0], [-6.3, 10.51, 9.96], [-6.3, 10.51, 13.11], [-8.41, 8.41, 13.11], [-8.41, 8.41, 16.08], [-6.3, 10.51, 16.08], [-6.3, 10.51, 19.06], [-8.41, 8.41, 19.06], [-8.41, 8.41, 22.03], [-6.3, 10.51, 22.03], [-6.38, 10.38, 25.03], [-8.56, 8.31, 25.12], [-8.85, 8.14, 28.13], [-6.49, 10.34, 27.83], [-2.1, 6.31, 7.18], [-4.2, 4.21, 7.23], [-4.2, 4.2, 10.0], [-2.1, 6.3, 9.96], [-2.1, 6.3, 13.11], [-4.2, 4.2, 13.11], [-4.2, 4.2, 16.08], [-2.1, 6.3, 16.08], [-2.1, 6.3, 19.06], [-4.2, 4.2, 19.06], [-4.2, 4.2, 22.03], [-2.1, 6.3, 22.03], [-1.96, 6.34, 25.02], [-4.12, 4.32, 25.17], [-3.98, 4.45, 27.95], [-1.99, 6.4, 27.87], [-6.3, 6.31, 7.18], [-4.2, 8.41, 7.23], [-4.2, 8.4, 10.0], [-6.3, 6.3, 9.96], [-6.3, 6.3, 13.11], [-4.2, 8.41, 13.11], [-4.2, 8.41, 16.08], [-6.3, 6.3, 16.08], [-6.3, 6.3, 19.06], [-4.2, 8.41, 19.06], [-4.2, 8.41, 22.03], [-6.3, 6.3, 22.03], [-6.38, 6.35, 25.15], [-4.21, 8.37, 25.15], [-4.04, 8.37, 27.9], [-6.44, 6.28, 27.95], [-10.5, 10.51, 7.18], [0.01, 0.01, 7.23], [-8.4, 12.61, 10.0], [-10.5, 10.51, 9.96], [2.1, 2.1, 13.11], [0.0, 0.0, 13.11], [0.0, 0.0, 16.08], [2.1, 2.1, 16.08], [2.1, 2.1, 19.06], [0.0, 0.0, 19.06], [0.0, 0.0, 22.03], [-10.51, 10.51, 22.03], [2.02, 2.03, 25.06], [-8.49, 12.51, 25.12], [-8.51, 12.28, 27.82], [2.02, 2.06, 27.9], [-2.1, 2.1, 7.18], [0.01, 4.21, 7.23], [0.0, 4.2, 10.0], [-2.1, 2.1, 9.96], [-2.1, 2.1, 13.11], [0.0, 4.2, 13.11], [0.0, 4.2, 16.08], [-2.1, 2.1, 16.08], [-2.1, 2.1, 19.06], [0.0, 4.2, 19.06], [0.0, 4.2, 22.03], [-2.1, 2.1, 22.03], [-2.05, 2.2, 25.15], [0.07, 4.29, 25.14], [0.26, 4.45, 28.14], [-2.05, 2.24, 27.95], [-7.58, 5.31, 46.61], [-9.93, 7.65, 45.54], [-6.66, 8.61, 44.35], [-9.91, 7.63, 42.01], [-6.65, 8.58, 40.87], [-7.6, 5.33, 39.72], [-6.64, 8.57, 37.37], [-7.59, 5.31, 36.22], [-9.93, 7.66, 35.08], [-7.54, 5.33, 32.72], [-9.78, 7.75, 31.51], [-6.44, 8.61, 30.54], [-1.98, 3.91, 46.61], [-4.32, 6.25, 45.54], [-1.05, 7.21, 44.35], [-4.3, 6.23, 42.01], [-1.05, 7.18, 40.87], [-1.99, 3.92, 39.72], [-1.03, 7.17, 37.37], [-1.98, 3.91, 36.22], [-4.33, 6.26, 35.08], [-2.02, 3.81, 32.73], [-4.3, 6.19, 31.66], [-1.17, 7.15, 30.79], [-8.98, 10.91, 46.61], [1.28, 4.85, 45.54], [0.35, 1.6, 44.35], [1.3, 4.83, 42.01], [0.35, 1.57, 40.87], [-9.0, 10.93, 39.72], [0.37, 1.56, 37.37], [-8.99, 10.92, 36.22], [1.28, 4.86, 35.08], [-8.91, 10.94, 32.64], [1.19, 4.76, 31.59], [0.25, 1.65, 30.55]], "largest_force_eV_per_A": 0.022}, "notes_on_the_results": {"warnings": ["Spin–orbit coupling may close or invert PbS's gap, so its edges may be out by a few tenths of an eV.", "The comparison with measurements had no search of the whole zone, and took every spin–orbit shift from r²SCAN, so it doesn't test how the edges of PbS are found here."]}, "run_times": ["structure search with the learned potential PET-MAD and D3 (116 atoms): 124 s on 16 vCPUs (AMD EPYC).", "r²SCAN+rVV10 potentials and edges of a bulk crystal in our DFT code, 2 runs (2 to 3 atoms): 5 to 7 s each on 16 vCPUs (AMD EPYC).", "HSE06 band edges of a bulk crystal in our DFT code, 2 runs (2 to 3 atoms): 6 to 8 s each on 16 vCPUs (AMD EPYC).", "r²SCAN+rVV10 relaxation of a slab in our DFT code, 3 runs (36 to 116 atoms): 32 to 242 s each on 16 vCPUs (AMD EPYC, Intel Xeon).", "r²SCAN+rVV10 single point of a slab in our DFT code, 3 runs (36 to 116 atoms): 23 to 181 s each on 16 vCPUs (AMD EPYC, Intel Xeon).", "HSE06 band edges of PbS, at listed points and over the zone, in our DFT code (2 atoms): 9 s on 16 vCPUs (AMD EPYC).", "HSE06 band edges of PbS over the zone, without and with spin–orbit coupling, each started from r²SCAN, in our DFT code (2 atoms): 54 s on 16 vCPUs (Intel Xeon).", "HSE06 band edges of K₂Te, at listed points and over the zone, in our DFT code (3 atoms): 13 s on 16 vCPUs (AMD EPYC)."]}